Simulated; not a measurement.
{"series": "Reactions of W((CH3)3CN)2(N(CH3)2)2 in the gas: abstraction at C–H", "what_changes": "the other molecule", "about": "These values are gathered from the members' own records, and the series may have further members that aren't given here. A pair of members is compared in the methods that have both. The methods disagree on it if two put it in opposite orders, each by more than any stated margin, and it's otherwise too close to tell if one is within that margin. Signs are counted likewise. A percentage is null where the mean size is within the margin. Agreement between methods doesn't show that they're right.", "quantities": [{"quantity": "the reaction's enthalpy at 298 K, in kJ/mol", "methods_and_checks": ["Single points in def2-TZVPD in PySCF, on ωB97X-D3(BJ) structures (or in a few cases ωB97X-V's) that the learned potential OrbMol-v2 proposed, with harmonic thermal terms. Each is one reaction of free molecules in the gas, which was listed by rule, and the pair may react faster in another way. Against measurements on small molecules, ωB97M-V missed three of our five marks. Its reaction enthalpies are off by 7 kJ/mol on average (8%) in 27 cases with no transition metal, which passed, and by 20 (24%) in 14 with one, which missed. Its 16 rates of abstraction are off threefold on average, which passed. Its 12 other rates are off twentyfold, and their changes between like cases by 106%, which missed. The worst are its only two of transition metals: Ti(NMe2)4 with NH3 is ten million times too slow, for no known reason, and Fe(CO)4 with H2, which changes spin, 20,000 times too fast. Its 20 activation energies are off by 7 kJ/mol (42%), which missed. In that order CCSD(T), which lacks that Ti case, is off by 6%, 16%, elevenfold, eightfold and 21%. Four more cases have no calculated rate. Nearly all the rates are of silanes and germanes, and none is of Mo, W, Ru, Rh or Ir, nor of an exchange between centres, a silylation, an addition to an oxo or a transfer of O."], "members": [{"member": "W((CH3)3CN)2(N(CH3)2)2 + CH3 → W((CH3)3CN)2(CH3NCH2)(N(CH3)2) + CH4", "ωB97M-V": -64.5, "PW6B95-D3(BJ)": -71.9, "PBE0-D3(BJ)": -65.6, "r²SCAN-D4": -64.8}, {"member": "W((CH3)3CN)2(N(CH3)2)2 + CH3 → W(CH3C(CH2)(CH3)N)((CH3)3CN)(N(CH3)2)2 + CH4", "ωB97M-V": -8.3, "PW6B95-D3(BJ)": -13.2, "PBE0-D3(BJ)": -11.4, "r²SCAN-D4": -12.1}, {"member": "W((CH3)3CN)2(N(CH3)2)2 + H → W((CH3)3CN)2(CH3NCH2)(N(CH3)2) + H2", "ωB97M-V": -56.9, "PW6B95-D3(BJ)": -63.7, "PBE0-D3(BJ)": -54.5, "r²SCAN-D4": -73.6}, {"member": "W((CH3)3CN)2(N(CH3)2)2 + H → W(CH3C(CH2)(CH3)N)((CH3)3CN)(N(CH3)2)2 + H2", "ωB97M-V": -0.7, "PW6B95-D3(BJ)": -4.9, "PBE0-D3(BJ)": -0.3, "r²SCAN-D4": -20.9}, {"member": "W((CH3)3CN)2(N(CH3)2)2 + OH → W((CH3)3CN)2(CH3NCH2)(N(CH3)2) + H2O", "ωB97M-V": -115.3, "PW6B95-D3(BJ)": -119.1, "PBE0-D3(BJ)": -117.4, "r²SCAN-D4": -123.2}, {"member": "W((CH3)3CN)2(N(CH3)2)2 + OH → W(CH3C(CH2)(CH3)N)((CH3)3CN)(N(CH3)2)2 + H2O", "note": "Its own record has doubts.", "ωB97M-V": -59.2, "PW6B95-D3(BJ)": -60.4, "PBE0-D3(BJ)": -63.2, "r²SCAN-D4": -70.5}], "agreement": {"margin": 4.0, "all methods": {"on_each_member's_sign": {"agree": 5, "disagree": 0, "too_close_to_tell": 1}, "on_each_pair's_order": {"agree": 11, "disagree": 3, "too_close_to_tell": 1}}, "PW6B95-D3(BJ) against ωB97M-V": {"on_each_member's_sign": {"agree": 5, "disagree": 0, "too_close_to_tell": 1}, "on_each_pair's_order": {"agree": 14, "disagree": 0, "too_close_to_tell": 1}, "mean_difference": -4.72, "mean_absolute_difference_as_percent_of_the_mean_size": 9.3, "mean_absolute_difference_in_changes_between_members_as_percent_of_their_mean_size": 5.5}, "PBE0-D3(BJ) against ωB97M-V": {"on_each_member's_sign": {"agree": 5, "disagree": 0, "too_close_to_tell": 1}, "on_each_pair's_order": {"agree": 13, "disagree": 0, "too_close_to_tell": 2}, "mean_difference": -1.25, "mean_absolute_difference_as_percent_of_the_mean_size": 4.3, "mean_absolute_difference_in_changes_between_members_as_percent_of_their_mean_size": 5.8}, "r²SCAN-D4 against ωB97M-V": {"on_each_member's_sign": {"agree": 5, "disagree": 0, "too_close_to_tell": 1}, "on_each_pair's_order": {"agree": 11, "disagree": 3, "too_close_to_tell": 1}, "mean_difference": -10.0, "mean_absolute_difference_as_percent_of_the_mean_size": 19.7, "mean_absolute_difference_in_changes_between_members_as_percent_of_their_mean_size": 19.0}}}, {"quantity": "the enthalpy of the fastest path's highest saddle over the free reactants at 298 K, in kJ/mol", "methods_and_checks": ["Single points in def2-TZVPD in PySCF, on ωB97X-D3(BJ) structures (or in a few cases ωB97X-V's) that the learned potential OrbMol-v2 proposed, with harmonic thermal terms. Each is one reaction of free molecules in the gas, which was listed by rule, and the pair may react faster in another way. Against measurements on small molecules, ωB97M-V missed three of our five marks. Its reaction enthalpies are off by 7 kJ/mol on average (8%) in 27 cases with no transition metal, which passed, and by 20 (24%) in 14 with one, which missed. Its 16 rates of abstraction are off threefold on average, which passed. Its 12 other rates are off twentyfold, and their changes between like cases by 106%, which missed. The worst are its only two of transition metals: Ti(NMe2)4 with NH3 is ten million times too slow, for no known reason, and Fe(CO)4 with H2, which changes spin, 20,000 times too fast. Its 20 activation energies are off by 7 kJ/mol (42%), which missed. In that order CCSD(T), which lacks that Ti case, is off by 6%, 16%, elevenfold, eightfold and 21%. Four more cases have no calculated rate. Nearly all the rates are of silanes and germanes, and none is of Mo, W, Ru, Rh or Ir, nor of an exchange between centres, a silylation, an addition to an oxo or a transfer of O."], "members": [{"member": "W((CH3)3CN)2(N(CH3)2)2 + CH3 → W((CH3)3CN)2(CH3NCH2)(N(CH3)2) + CH4", "ωB97M-V": 32.5, "PW6B95-D3(BJ)": 19.7, "PBE0-D3(BJ)": 16.1, "r²SCAN-D4": 15.2}, {"member": "W((CH3)3CN)2(N(CH3)2)2 + CH3 → W(CH3C(CH2)(CH3)N)((CH3)3CN)(N(CH3)2)2 + CH4", "ωB97M-V": 47.6, "PW6B95-D3(BJ)": 38.2, "PBE0-D3(BJ)": 34.4, "r²SCAN-D4": 34.7}, {"member": "W((CH3)3CN)2(N(CH3)2)2 + H → W((CH3)3CN)2(CH3NCH2)(N(CH3)2) + H2", "ωB97M-V": 13.0, "PW6B95-D3(BJ)": 1.7, "PBE0-D3(BJ)": -1.9, "r²SCAN-D4": -18.9}, {"member": "W((CH3)3CN)2(N(CH3)2)2 + H → W(CH3C(CH2)(CH3)N)((CH3)3CN)(N(CH3)2)2 + H2", "ωB97M-V": 39.6, "PW6B95-D3(BJ)": 30.5, "PBE0-D3(BJ)": 26.8, "r²SCAN-D4": 9.0}, {"member": "W((CH3)3CN)2(N(CH3)2)2 + OH → W(CH3C(CH2)(CH3)N)((CH3)3CN)(N(CH3)2)2 + H2O", "note": "Its own record has doubts.", "ωB97M-V": -14.6, "PW6B95-D3(BJ)": -23.0, "PBE0-D3(BJ)": -28.8, "r²SCAN-D4": -41.9}], "agreement": {"margin": 4.0, "all methods": {"on_each_member's_sign": {"agree": 4, "disagree": 1}, "on_each_pair's_order": {"agree": 9, "disagree": 1}}, "PW6B95-D3(BJ) against ωB97M-V": {"on_each_member's_sign": {"agree": 4, "disagree": 0, "too_close_to_tell": 1}, "on_each_pair's_order": {"agree": 10, "disagree": 0}, "mean_difference": -10.2, "mean_absolute_difference_as_percent_of_the_mean_size": 34.6, "mean_absolute_difference_in_changes_between_members_as_percent_of_their_mean_size": 7.3}, "PBE0-D3(BJ) against ωB97M-V": {"on_each_member's_sign": {"agree": 4, "disagree": 0, "too_close_to_tell": 1}, "on_each_pair's_order": {"agree": 10, "disagree": 0}, "mean_difference": -14.3, "mean_absolute_difference_as_percent_of_the_mean_size": 48.5, "mean_absolute_difference_in_changes_between_members_as_percent_of_their_mean_size": 5.9}, "r²SCAN-D4 against ωB97M-V": {"on_each_member's_sign": {"agree": 4, "disagree": 1}, "on_each_pair's_order": {"agree": 9, "disagree": 1}, "mean_difference": -24.0, "mean_absolute_difference_as_percent_of_the_mean_size": 81.5, "mean_absolute_difference_in_changes_between_members_as_percent_of_their_mean_size": 34.0}}}]}